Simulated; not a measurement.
{"material": "I4/mcm CoSn₂(101) on Pnma BaCu₂S₂(001)", "family": "metals on semiconductors and insulators", "design": {"substrate": "BaCu2S2", "film": "CoSn2", "fit": 1}, "method": "One abrupt interface between two stoichiometric slabs in vacuum, at 0 K, with the film strained to the substrate. Indices are on the axes of each space group's standard setting. Each crystal was relaxed beforehand in r²SCAN+rVV10 in VASP. The learned potential PET-MAD ranked its faces and endings, and with D3 chose the arrangement, and but for magnetic metals and some other magnets set the film's thinning and inner displacements and each slab's far face, which DFT holds as they are. r²SCAN+rVV10 in our DFT code (PAW, 480 eV, dipole correction) relaxed up to 6 Å on each side of the interface, and the same atoms of each slab alone, for up to three pairs of endings. The values are those of the pair with the highest work of separation less the cost of its two cuts, which is the potential's less what the bare slabs gain in DFT. Band edges are those of the unstrained bulk crystals in HSE06, plus any spin–orbit shift from r²SCAN in VASP, lined up by the atoms' potentials in each slab's middle, and followed to the interface along any field there.", "check_against_measurements": {"summary": "The barriers were compared with published measurements on 249 pairs, whatever face was measured and with a pair's two barriers related by its measured gap, and were 0.45 eV off for electrons and 0.53 for holes (root mean square), with the largest misses on wide gaps. Their differences between two substrates under one metal beat predicting none, though for electrons only narrowly without the gaps of over 5 eV, but those between two metals on one substrate didn't: they were 0.44 eV off against 0.38, though 70% of those measured at 0.2 eV or more had the right sign. The works were compared with those of 62 pairs, mostly from liquid drops on ceramics or glass and then raised by 28% (the median by which the solid metals' calculated surface energies exceed their liquids' measured surface tensions), and were 0.76 J/m² too high on average, most of all on nitrides, SiC and diamond, and their differences were worse than predicting none (1.04 against 0.54 J/m²). The dipole is unchecked. Where two metals' barriers were calculated to differ by 0.65 eV or more, the measured difference was typically a third of that, so a ranking of metals is the calculation's, and may not hold in real contacts. The 25 electron barriers that were calculated at 0.6 eV or less, with 1.5 eV or more for holes, were 0.5 eV too low on average. About a fifth of the library was added after this comparison: most of its magnets, ordered alloys and semimetals, every crystal of over 24 atoms, and those with Pr, Nd or a noble gas. Eleven electron barriers with those metals, seven of them Cr's, were then 0.77 eV off, or 0.43 without Cr on BN, which was 2.2 eV too low. Three more were stopped unfinished.", "properties": {"electron barrier": {"bar": "missed, with an error in a change of substrate of 0.63 eV, against a bar of 0.40 and 1.31 for predicting no change", "least_change_taken_as_resolved": "0.65 eV"}, "hole barrier": {"bar": "missed, with an error in a change of substrate of 0.80 eV, against a bar of 0.40 and 1.71 for predicting no change", "least_change_taken_as_resolved": "0.8 eV"}}, "failed": {"a barrier's change between two metals on one substrate": "an error of 0.44 eV, against a bar of 0.40 and 0.38 for predicting no change", "work of separation": "an error in a change of 1.04 J/m², against a bar of 0.45 and 0.54 for predicting no change"}}, "known_limit": "Against measurements of liquid metals on crystals with a gap, this method's works of separation did worse than predicting no change. They are those of ideal, clean faces, and can be many times the measured ones, above all on diamond, SiC and nitrides.", "warnings": ["Nothing tests how far the two crystals would react in time, or whether this interface could be grown. Other faces, endings or oxygen contents can give very different values."], "caution": "Some of these results are doubtful; see the notes after them.", "substrate": {"formula": "BaCu2S2", "space_group": "Pnma", "lattice_lengths_A": [9.189, 4.003, 10.32], "face": "(001)", "cells_in_the_ending": 1, "outer_planes_before_relaxing": "Cu, CuS at 0.7 Å, CuS at 1.6 Å, Cu at 2.3 Å", "on_the_relaxed_bare_face": "each element's outermost atom lies at a depth of 0.0 Å for Cu, 0.0 Å for S and 2.7 Å for Ba", "hse06_gap_eV": 2.03, "r2scan_rvv10_gap_without_spin_orbit_coupling_eV": 1.29, "spin_orbit_coupling_included": true, "bare_ionisation_energy_eV": 5.56, "bare_electron_affinity_eV": 3.53}, "film": {"formula": "CoSn2", "space_group": "I4/mcm", "lattice_lengths_A": [6.29, 6.29, 5.416], "face": "(101)", "cells_in_the_ending": 1, "outer_planes_before_relaxing": "Sn, Co at 0.3 Å, Sn at 0.7 Å, Sn at 2.1 Å", "on_the_relaxed_bare_face": "each element's outermost atom lies at a depth of 0.0 Å for Sn and 0.6 Å for Co", "note": "The lattice lengths are the unstrained crystal's, and the bare levels the strained film's.", "bare_work_function_eV": 4.36}, "fit": "3 cells of CoSn₂(101) on 2 of BaCu₂S₂(001), with [10-1] along [010], in 73.6 Å² and 154 atoms; the film is strained by −2.6% and −3.5% in the plane and +3.4% along its normal", "values": {"electron_barrier_eV": 1.25, "hole_barrier_eV": 0.78, "work_of_separation_J_per_m2": 1.32, "shortest_distance_across_A": 2.27, "interface_dipole_eV": -0.42}, "standard_errors": {}, "definitions": {"electron_barrier_eV": "The substrate's conduction edge less the Fermi level.", "hole_barrier_eV": "The Fermi level less the substrate's valence edge.", "work_of_separation_J_per_m2": "The energy to part the interface into two relaxed slabs, with the film still strained.", "shortest_distance_across_A": "The shortest distance between an atom of the substrate and one of the film.", "interface_dipole_eV": "How far joining raises the film's levels against the substrate's, from where a common vacuum level puts them."}, "search": ["the learned potential PET-MAD, with D3's dispersion, relaxed 48 placings of 3 pairs of endings, and has a work of separation of 1.40 J/m² for this one", "BaCu₂S₂ ends, before relaxing and in one cell of its face, in Cu, CuS at 0.7 Å, CuS at 1.6 Å, Cu at 2.3 Å", "CoSn₂ ends, before relaxing and in one cell of its face, in Sn, Co at 0.3 Å, Sn at 0.7 Å, Sn at 2.1 Å"], "other_endings": ["in the same DFT with BaCu₂S₂ ending in BaS, Cu at 0.7 Å, CuS at 1.4 Å, CuS at 2.3 Å, which ranks 0.43 J/m² behind: electron barrier 1.61 eV, hole barrier 0.42 eV, dipole +1.44 eV and work of separation 0.87 J/m², with a bare ionisation energy of 3.34 eV for BaCu₂S₂ and Sn–Cu nearest across (its joined cell's furthest atom, of Cu, moved 1.83 Å; less sure, for charge in r²SCAN's own bands, a rearranged joined cell and a rearranged bare slab)", "in the same DFT with BaCu₂S₂ ending in BaS, BaS at 1.7 Å, Cu at 2.3 Å, CuS at 3.0 Å, which ranks 0.69 J/m² behind: electron barrier 1.43 eV, hole barrier 0.61 eV, dipole +1.84 eV and work of separation 0.64 J/m², with a bare ionisation energy of 3.13 eV for BaCu₂S₂ and Sn–S nearest across (its joined cell's furthest atom, of Sn, moved 0.47 Å; less sure, for charge in r²SCAN's own bands)"], "bonding": "shortest distance across 2.27 Å (Co–S, the film's atom first); contacts within 1.17 times their covalent radii and 0.7 Å of both atoms' shortest: Co–S 1.4 per nm² at 2.27 Å, Co–Cu 5.4 per nm² at 2.34–2.66 Å, Sn–Cu 13.6 per nm² at 2.57–2.97 Å, Sn–S 1.4 per nm² at 2.60 Å", "structure": {"cell_A": [[-8.006, 0.0, 0.0], [-4.003, -9.189, 0.0], [0.0, 0.0, 51.2]], "symbols": "S Ba Ba S Cu Cu S S Cu Cu S Ba Ba S Cu Cu S S Cu Cu S Ba Ba S Cu Cu S S Cu Cu S Ba Ba S Cu Cu S S Cu Cu S Ba Ba S Cu Cu S S Cu Cu S Ba Ba S Cu Cu S S Cu Cu S Ba Ba S Cu Cu S S Cu Cu S Ba Ba S Cu Cu S S Cu Cu S Ba Ba S Cu Cu S S Cu Cu S Ba Ba S Cu Cu S S Cu Cu Sn Co Sn Sn Co Sn Sn Co Sn Sn Co Sn Sn Co Sn Sn Co Sn Sn Co Sn Sn Co Sn Sn Co Sn Sn Co Sn Sn Co Sn Sn Co Sn Sn Co Sn Sn Co Sn Sn Co Sn Sn Co Sn Sn Co Sn Sn Co Sn", "substrate_atoms": 100, "positions_from_the_learned_potential_A": [[-5.01, -0.06, 6.82], [-7.01, -6.97, 6.94], [-7.01, -2.09, 8.17], [-5.0, -4.68, 8.32], [-5.0, -8.68, 9.04], [-7.0, -5.29, 9.64], [-7.0, -7.67, 9.77], [-5.0, -1.44, 10.5], [-5.0, -3.83, 10.53], [-7.0, -0.57, 11.3], [-7.0, -4.39, 11.84], [-5.0, -6.94, 11.96], [-5.0, -2.39, 13.44], [-7.01, -9.01, 13.53], [-7.01, -5.11, 14.1], [-5.0, -8.44, 14.81], [-5.0, -6.04, 14.85], [-7.01, -3.15, 15.68], [-7.01, -0.75, 15.72], [-5.0, -4.08, 16.43], [-5.0, -0.18, 16.99], [-7.01, -6.8, 17.09], [-7.01, -2.21, 18.6], [-5.0, -4.77, 18.7], [-5.0, -8.68, 19.26], [-7.01, -5.35, 19.97], [-7.01, -7.74, 20.01], [-5.0, -1.44, 20.84], [-5.0, -3.84, 20.88], [-7.01, -0.51, 21.59], [-7.01, -4.42, 22.15], [-5.0, -6.98, 22.25], [-5.0, -2.39, 23.76], [-7.01, -9.01, 23.86], [-7.01, -5.11, 24.42], [-5.0, -8.44, 25.13], [-5.0, -6.04, 25.17], [-7.01, -3.15, 26.0], [-7.01, -0.75, 26.04], [-4.99, -3.99, 26.84], [-5.01, -0.17, 27.29], [-6.99, -6.75, 27.34], [-6.98, -2.22, 28.92], [-5.0, -4.83, 29.05], [-5.01, -8.68, 29.67], [-7.11, -5.4, 30.34], [-6.99, -7.73, 30.13], [-5.0, -2.02, 31.19], [-5.04, -4.33, 31.4], [-6.48, -0.26, 31.63], [-1.0, -0.06, 6.82], [-11.01, -6.97, 6.94], [-3.0, -2.09, 8.17], [-9.0, -4.68, 8.32], [-9.0, -8.68, 9.04], [-3.0, -5.29, 9.64], [-11.01, -7.67, 9.77], [-1.0, -1.44, 10.5], [-9.01, -3.83, 10.53], [-3.0, -0.57, 11.3], [-3.0, -4.39, 11.84], [-9.01, -6.94, 11.96], [-9.01, -2.39, 13.44], [-11.01, -9.01, 13.53], [-3.0, -5.11, 14.1], [-9.01, -8.44, 14.81], [-9.01, -6.04, 14.85], [-3.0, -3.15, 15.68], [-3.0, -0.75, 15.72], [-9.01, -4.08, 16.43], [-1.0, -0.18, 16.99], [-3.0, -6.8, 17.09], [-3.0, -2.21, 18.6], [-9.01, -4.77, 18.7], [-9.01, -8.68, 19.26], [-3.0, -5.35, 19.97], [-11.01, -7.74, 20.01], [-1.0, -1.44, 20.84], [-9.01, -3.84, 20.88], [-3.0, -0.51, 21.59], [-3.0, -4.42, 22.15], [-9.01, -6.98, 22.25], [-9.01, -2.39, 23.76], [-11.01, -9.01, 23.86], [-3.0, -5.11, 24.42], [-9.01, -8.44, 25.13], [-9.01, -6.04, 25.17], [-3.0, -3.15, 26.0], [-3.0, -0.75, 26.04], [-9.01, -4.0, 26.81], [-0.99, -0.16, 27.31], [-3.03, -6.75, 27.35], [-2.96, -2.12, 28.98], [-9.03, -4.73, 29.06], [-9.03, -8.47, 29.42], [-2.97, -5.36, 30.38], [-11.02, -7.73, 30.17], [-0.79, -1.5, 31.31], [-9.07, -3.83, 31.21], [-8.27, -8.11, 31.82], [-3.54, -6.7, 44.38], [-9.71, -8.46, 43.78], [-8.0, -0.51, 43.85], [-5.61, -7.57, 42.29], [-7.98, -8.55, 41.8], [-10.38, -7.5, 41.53], [-7.89, -0.36, 40.15], [-6.28, -8.53, 39.76], [-4.69, -6.49, 39.45], [-10.2, -7.5, 38.05], [-4.61, -8.53, 37.73], [-6.99, -7.49, 37.34], [-4.48, -6.49, 35.97], [-10.94, -8.56, 35.77], [-1.3, -0.32, 35.22], [-6.81, -7.43, 33.82], [-9.27, -8.6, 33.84], [-3.4, -7.43, 33.11], [-7.54, -3.64, 44.38], [-5.71, -5.4, 43.78], [-8.0, -6.64, 43.85], [-9.61, -4.51, 42.29], [-3.97, -5.49, 41.8], [-6.37, -4.44, 41.53], [-7.89, -6.49, 40.15], [-10.28, -5.47, 39.76], [-8.69, -3.43, 39.45], [-6.2, -4.44, 37.99], [-8.59, -5.47, 37.69], [-2.96, -4.44, 37.33], [-8.54, -3.46, 35.78], [-6.91, -5.44, 35.59], [-9.33, -6.41, 35.18], [-2.82, -4.43, 33.12], [-5.09, -5.58, 33.63], [-7.26, -4.47, 32.93], [-3.54, -0.58, 44.38], [-1.71, -2.33, 43.78], [-3.99, -3.58, 43.85], [-5.61, -1.44, 42.29], [-7.98, -2.42, 41.8], [-2.37, -1.37, 41.53], [-3.89, -3.42, 40.15], [-6.28, -2.41, 39.76], [-4.69, -0.37, 39.45], [-2.18, -1.39, 38.03], [-4.58, -2.42, 37.71], [-7.02, -1.44, 37.35], [-4.52, -0.38, 36.06], [-2.87, -2.38, 35.63], [-5.16, -3.48, 35.14], [-6.86, -1.38, 33.96], [-1.25, -2.37, 33.41], [-3.53, -1.24, 33.17]], "relaxed_positions_A": [[-5.01, -0.06, 6.82], [-7.01, -6.97, 6.94], [-7.01, -2.09, 8.17], [-5.0, -4.68, 8.32], [-5.0, -8.68, 9.04], [-7.0, -5.29, 9.64], [-7.0, -7.67, 9.77], [-5.0, -1.44, 10.5], [-5.0, -3.83, 10.53], [-7.0, -0.57, 11.3], [-7.0, -4.39, 11.84], [-5.0, -6.94, 11.96], [-5.0, -2.39, 13.44], [-7.01, -9.01, 13.53], [-7.01, -5.11, 14.1], [-5.0, -8.44, 14.81], [-5.0, -6.04, 14.85], [-7.01, -3.15, 15.68], [-7.01, -0.75, 15.72], [-5.0, -4.08, 16.43], [-5.0, -0.18, 16.99], [-7.01, -6.8, 17.09], [-7.01, -2.21, 18.6], [-5.0, -4.77, 18.7], [-5.0, -8.68, 19.26], [-7.01, -5.35, 19.97], [-7.01, -7.74, 20.01], [-5.0, -1.44, 20.84], [-5.0, -3.84, 20.88], [-7.01, -0.51, 21.59], [-7.01, -4.42, 22.15], [-5.0, -6.98, 22.25], [-5.0, -2.39, 23.76], [-7.01, -9.01, 23.86], [-7.01, -5.11, 24.42], [-5.0, -8.44, 25.13], [-5.0, -6.04, 25.17], [-7.01, -3.15, 26.0], [-7.01, -0.75, 26.04], [-4.99, -4.01, 26.82], [-4.99, -0.18, 27.31], [-6.97, -6.79, 27.37], [-7.0, -2.18, 28.93], [-5.0, -4.78, 29.05], [-4.91, -8.6, 30.63], [-7.06, -5.36, 30.34], [-6.93, -7.71, 30.23], [-4.98, -1.9, 31.15], [-5.04, -4.23, 31.41], [-6.49, -0.2, 31.7], [-1.0, -0.06, 6.82], [-11.01, -6.97, 6.94], [-3.0, -2.09, 8.17], [-9.0, -4.68, 8.32], [-9.0, -8.68, 9.04], [-3.0, -5.29, 9.64], [-11.01, -7.67, 9.77], [-1.0, -1.44, 10.5], [-9.01, -3.83, 10.53], [-3.0, -0.57, 11.3], [-3.0, -4.39, 11.84], [-9.01, -6.94, 11.96], [-9.01, -2.39, 13.44], [-11.01, -9.01, 13.53], [-3.0, -5.11, 14.1], [-9.01, -8.44, 14.81], [-9.01, -6.04, 14.85], [-3.0, -3.15, 15.68], [-3.0, -0.75, 15.72], [-9.01, -4.08, 16.43], [-1.0, -0.18, 16.99], [-3.0, -6.8, 17.09], [-3.0, -2.21, 18.6], [-9.01, -4.77, 18.7], [-9.01, -8.68, 19.26], [-3.0, -5.35, 19.97], [-11.01, -7.74, 20.01], [-1.0, -1.44, 20.84], [-9.01, -3.84, 20.88], [-3.0, -0.51, 21.59], [-3.0, -4.42, 22.15], [-9.01, -6.98, 22.25], [-9.01, -2.39, 23.76], [-11.01, -9.01, 23.86], [-3.0, -5.11, 24.42], [-9.01, -8.44, 25.13], [-9.01, -6.04, 25.17], [-3.0, -3.15, 26.0], [-3.0, -0.75, 26.04], [-9.01, -4.04, 26.77], [-0.99, -0.17, 27.23], [-3.03, -6.79, 27.36], [-2.9, -2.07, 28.97], [-9.01, -4.72, 29.06], [-8.97, -8.53, 29.49], [-3.01, -5.28, 30.33], [-10.93, -7.64, 30.22], [-0.8, -1.56, 31.4], [-9.08, -3.89, 31.21], [-8.36, -7.95, 31.85], [-3.56, -6.76, 44.49], [-9.74, -8.52, 43.88], [-8.02, -0.57, 43.95], [-5.64, -7.63, 42.39], [-8.01, -8.6, 41.91], [-10.41, -7.56, 41.63], [-7.92, -0.42, 40.25], [-6.31, -8.59, 39.86], [-4.72, -6.55, 39.56], [-10.23, -7.56, 38.11], [-4.64, -8.58, 37.84], [-7.02, -7.54, 37.42], [-4.52, -6.54, 36.05], [-11.0, -8.6, 35.82], [-1.34, -0.37, 35.28], [-6.86, -7.44, 33.88], [-9.29, -8.63, 33.88], [-3.48, -7.48, 33.25], [-7.57, -3.7, 44.49], [-5.74, -5.45, 43.88], [-8.02, -6.69, 43.95], [-9.64, -4.56, 42.39], [-4.0, -5.54, 41.91], [-6.4, -4.49, 41.63], [-7.92, -6.54, 40.25], [-10.31, -5.52, 39.86], [-8.72, -3.49, 39.56], [-6.24, -4.48, 38.06], [-8.61, -5.53, 37.81], [-2.99, -4.47, 37.42], [-8.61, -3.55, 35.78], [-6.95, -5.49, 35.68], [-9.37, -6.47, 35.25], [-2.9, -4.47, 33.09], [-5.12, -5.58, 33.69], [-7.24, -4.45, 32.93], [-3.56, -0.63, 44.49], [-1.74, -2.39, 43.88], [-4.02, -3.63, 43.95], [-5.64, -1.5, 42.39], [-8.01, -2.48, 41.91], [-2.4, -1.43, 41.63], [-3.92, -3.48, 40.25], [-6.31, -2.46, 39.86], [-4.72, -0.42, 39.56], [-2.21, -1.43, 38.1], [-4.61, -2.46, 37.81], [-7.07, -1.49, 37.41], [-4.56, -0.42, 36.11], [-2.91, -2.41, 35.73], [-5.18, -3.53, 35.23], [-6.89, -1.43, 34.01], [-1.31, -2.44, 33.43], [-3.57, -1.26, 33.24]], "largest_force_eV_per_A": 0.046}, "notes_on_the_results": {"warnings": ["Alone, the slab of BaCu₂S₂ has states deep in its gap, as a face that isn't fully reconstructed does. Its bare levels, the dipole and the work may therefore be far from a real surface's, and so may the line-up where the crystals hardly bond.", "The joined cell has rearranged, moving an atom of Cu in BaCu₂S₂ by 2.2 Å, and another search could end elsewhere.", "The crystals have begun to react or mix, and the values include that. These atoms have lost at least half of their shortest bonds to their own crystal, and are bonded to the other: 1 S of BaCu₂S₂ (from Cu to Sn) and 1 Cu of BaCu₂S₂ (from S to Co)."]}, "run_times": ["structure search with the learned potential PET-MAD and D3 (154 atoms): 444 s on 16 vCPUs (AMD EPYC).", "r²SCAN+rVV10 potentials and edges of a bulk crystal in our DFT code (20 atoms): 8 s on 16 vCPUs (AMD EPYC).", "HSE06 band edges of a bulk crystal in our DFT code (20 atoms): 9 s on 60 vCPUs (AMD EPYC).", "r²SCAN+rVV10 relaxation of a slab in our DFT code, 7 runs (54 to 154 atoms): 56 to 734 s each on 16 vCPUs (AMD EPYC, Intel Xeon).", "r²SCAN+rVV10 single point of a slab in our DFT code, 3 runs (154 atoms): 222 to 440 s each on 60 vCPUs (AMD EPYC, Intel Xeon).", "r²SCAN+rVV10 single point of a slab in our DFT code, 4 runs (54 to 100 atoms): 86 to 194 s each on 16 vCPUs (AMD EPYC)."]}